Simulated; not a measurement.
{"formula": "Fr2NaI", "space_group": "P4/mmm", "property": "plasma frequency and Fermi velocity", "method": {"name": "r²SCAN+rVV10", "program": "The DFT code and BoltzTraP2 26.3.1", "known_error": "In our tests on 28 metals, its plasma frequencies missed the measured ones by 13% in the median and were mostly too high, most of all in the magnets Fe and FeSn, at 1.7 and 2.6 times the measured."}, "notes": ["BoltzTraP2 interpolated the bands from 105 irreducible k-points. The sums over the Fermi surface are at 300 K, without spin–orbit coupling. The plasma frequency is Drude's, unscreened. All electrons are taken to have one mean free path λ, which isn't calculated. Correlations that make electrons heavier are left out.", "The remaining notes are on the crystal's structure and ground state.", "Nearly all the compounds of Fr from which the hull is built are copies of like elements' compounds, so a missing competing phase is likelier than usual."], "values": {"plasma_frequency_eV": 1.94, "rms_fermi_velocity_1e5_m_per_s": 5.03, "resistivity_times_mean_free_path_1e-16_ohm_m2": 69.0, "lowest_plasma_frequency_eV": 1.61, "highest_plasma_frequency_eV": 2.09, "resistivity_times_mean_free_path_along_best_axis_1e-16_ohm_m2": 57.8, "resistivity_times_mean_free_path_along_worst_axis_1e-16_ohm_m2": 113}, "structure": {"cell": {"a": 4.726, "c": 10.664}, "sites": [["Fr", "2g", 0, 0, 0.2905], ["Na", "1c", 0.5, 0.5, 0], ["I", "1d", 0.5, 0.5, 0.5]], "relaxed_in": "r²SCAN+rVV10", "starting_structure": "a guess, made by putting other elements into another crystal's structure, with its cell estimated from like compounds, by learned potentials and a fit to DFT's volumes"}, "ground_state": {"method": "r²SCAN+rVV10", "program": "dft", "energy_above_hull_meV_per_atom": 59, "magnetic_order": "none"}, "notes_on_the_results": {"notes": ["The plasma frequency is 2.09 eV in the ab plane and 1.61 along c, with a root mean square of 1.94. On their own k-mesh, these sums have 0.34 states per eV and atom at the Fermi level.", "The resistivity times λ is 57.8 × 10⁻¹⁶ Ω m² in the ab plane and 113 along c, with a harmonic mean of 69.0."]}, "run_times": {"this_property": ["r²SCAN+rVV10 single point with band energies, 2 runs (4 atoms, 196 k-points): 40 s (bands at 40 k-points) and 53 s (bands at 105 k-points) on 4 vCPUs (Intel Xeon).", "r²SCAN+rVV10 single point with band energies (4 atoms, 196 k-points, bands at 320 k-points): 11 s on 16 vCPUs (AMD EPYC).", "BoltzTraP2, band interpolation and Boltzmann transport, 2 runs (4 atoms, 2 bands): 3 s (40 irreducible k-points) and 3 s (105 irreducible k-points) on 4 vCPUs (Intel Xeon).", "Together these used 9.5 vCPU-minutes."]}}